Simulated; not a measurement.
{"property": "segregation of a dopant, solute or vacancy to a planar fault", "host": "AlN", "host_structure": "wurtzite", "fault": "I1 stacking fault on (0 0 0 1)", "guest": "Ge on a site of N, at a charge of −1", "series": ["Guests on sites of N at the I1 stacking fault on (0 0 0 1) in wurtzite AlN"], "definition": "A segregation energy is that of the cell with the guest at a site, less that with it at the reference, 13.4 Å from the fault's middle. A negative one means that the fault binds the guest. The cell has a uniform background of opposite charge, and no free carriers. The record is for this charge alone, which needn't be the stable one. The fault is polar: in r²SCAN an electron's potential energy steps by −0.291 eV across it, as the height rises towards the cation face. So a negative guest lies 0.291 eV higher anywhere below the fault, until free carriers screen the step. Its energies are shifted to count from the crystal on the other side, with the repeated cell's own field taken out. Every method takes r²SCAN's step, so they agree more than they otherwise would.", "method": "r²SCAN, with plane waves and PAW, in a fixed periodic cell of 264 sites, in which the faults lie 27 Å apart and the guest 10.8 Å from its images. The learned potential PET-MAD, which knows no charge, relaxed 24 starts, with the guest or its neighbours pushed off each site. r²SCAN relaxed every atom, from each ideal site and from a form off it, shaken and without symmetry. The plane waves faded out smoothly about a cutoff of 510 eV, with Gaussian smearing of 0.01 eV, and energies are taken to zero width. The k-mesh was 2×2×1, shifted off Γ. The DFT code's search for lower electronic states ran on each final structure, and included magnetic ones. HSE06 and PBEsol repeated the main sites as single points on r²SCAN's structures, at 480 and 480 eV. The structures were scaled by 1.002 for PBEsol, which brings the pure host to that functional's own volume. There is no spin–orbit coupling, and no vibration or temperature. Neighbours are listed out to 2.30 Å, or to 1.22 times the nearest one's distance if that is more.", "known_errors": "No segregation energy has been checked against a measurement. Wider or longer cells moved ten guests' energies by 0.003 eV (3%) on average, and at most by 0.019. A search with about three times the starts, and harder shakes, changed one of 32 cases drawn at random by over 0.01 eV: an interstitial H, by 0.08. None of those guests had a lone pair.", "segregation_energy_on_the_site_nearest_the_fault's_middle_eV": {"r2SCAN": -0.216, "HSE06": -0.224, "PBEsol": -0.197}, "agreement": "The methods agree on the sign. They span 0.027, or 13% of their mean size.", "sites": [{"height_ang": 0.95, "segregation_energy_eV": {"r2SCAN": -0.216, "HSE06": -0.224, "PBEsol": -0.197}, "r2SCAN": {"without_the_guest": {"stacking": "cubic", "neighbours_ang": "3 Al at 1.893, 1 Al at 1.911", "bader_charge_e": -2.5}, "neighbours_ang": "3 Al at 2.203, 1 Al at 2.230", "move_off_the_site_ang": 0.0, "bader_charge_e": -2.82, "gap_on_a_mesh_that_misses_the_band_edges_eV": 2.92}}, {"height_ang": -1.55, "segregation_energy_eV": {"r2SCAN": 0.176, "HSE06": 0.15, "PBEsol": 0.156}, "r2SCAN": {"without_the_guest": {"stacking": "hexagonal", "neighbours_ang": "3 Al at 1.889, 1 Al at 1.899", "bader_charge_e": -2.5}, "neighbours_ang": "3 Al at 2.195, 1 Al at 2.237", "move_off_the_site_ang": 0.02, "bader_charge_e": -2.78, "gap_on_a_mesh_that_misses_the_band_edges_eV": 2.71}}, {"height_ang": 3.45, "segregation_energy_eV": {"r2SCAN": 0.016}, "r2SCAN": {"without_the_guest": {"stacking": "hexagonal", "neighbours_ang": "3 Al at 1.889, 1 Al at 1.898", "bader_charge_e": -2.5}, "neighbours_ang": "3 Al at 2.196, 1 Al at 2.223", "move_off_the_site_ang": 0.04, "bader_charge_e": -2.84, "gap_on_a_mesh_that_misses_the_band_edges_eV": 3.07}}, {"height_ang": -4.04, "segregation_energy_eV": {"r2SCAN": 0.294}, "r2SCAN": {"without_the_guest": {"stacking": "hexagonal", "neighbours_ang": "3 Al at 1.889, 1 Al at 1.898", "bader_charge_e": -2.5}, "neighbours_ang": "3 Al at 2.197, 1 Al at 2.234", "move_off_the_site_ang": 0.02, "bader_charge_e": -2.83, "gap_on_a_mesh_that_misses_the_band_edges_eV": 2.81}}, {"height_ang": -11.52, "segregation_energy_eV": {"r2SCAN": 0.292}, "r2SCAN": {"without_the_guest": {"stacking": "hexagonal", "neighbours_ang": "3 Al at 1.889, 1 Al at 1.898", "bader_charge_e": -2.5}, "neighbours_ang": "3 Al at 2.197, 1 Al at 2.233", "move_off_the_site_ang": 0.02, "bader_charge_e": -2.83, "gap_on_a_mesh_that_misses_the_band_edges_eV": 2.7}}, {"height_ang": 13.41, "role": "the reference", "stands_at_eV": 0.0, "r2SCAN": {"without_the_guest": {"stacking": "hexagonal", "neighbours_ang": "3 Al at 1.889, 1 Al at 1.898", "bader_charge_e": -2.5}, "neighbours_ang": "3 Al at 2.197, 1 Al at 2.233", "move_off_the_site_ang": 0.02, "bader_charge_e": -2.83, "gap_on_a_mesh_that_misses_the_band_edges_eV": 2.73}}], "clean_fault_r2SCAN": {"energy_mJ_per_m2": 105, "expansion_along_the_normal_ang": 0.036, "volume_for_each_site_ang3": 10.42}, "perfect_crystal_r2SCAN": {"space_group": "P6_3mc (186)", "unstrained_cell_to_which_the_indices_refer": {"a_ang": 3.107, "b_ang": 3.107, "c_ang": 4.979, "alpha": 90.0, "beta": 90.0, "gamma": 120.0}, "bulk_modulus_at_fixed_shape_and_sites_GPa": 211, "unstrained_gap_eV": 4.91}, "structures_r2SCAN": {"about": "The atoms are those nearest the guest, in Å from it, with z along the fault's normal.", "cell_ang": [[9.321, -5.382, 0.0], [0.0, 10.763, 0.0], [-1.554, 0.897, 27.42]], "at_a_height_of_0.95_ang": ["Ge 0.000 0.000 0.000", "Al -1.806 1.043 0.708", "Al 1.806 1.043 0.708", "Al 0.000 -2.086 0.708", "Al 0.000 0.000 -2.230", "Al 0.000 0.000 2.920", "N 0.000 1.865 -2.608", "N -1.615 -0.932 -2.608", "N 1.615 -0.932 -2.608", "N -1.644 0.949 2.608", "N 1.644 0.949 2.608", "N 0.000 -1.898 2.608", "N 1.625 2.793 0.019", "N 3.231 0.011 0.019", "N -1.606 -2.803 0.019", "N 1.606 -2.803 0.019", "N -3.231 0.011 0.019", "N -1.625 2.792 0.019"], "at_the_reference": ["Ge 0.000 0.000 0.000", "Al -1.803 -1.041 0.701", "Al 0.000 2.082 0.701", "Al 1.803 -1.041 0.701", "Al 0.000 0.000 -2.233", "Al 0.000 0.000 2.906", "N 0.000 1.900 2.594", "N -1.645 -0.950 2.594", "N 1.645 -0.950 2.594", "N 1.612 -0.930 -2.635", "N 1.589 2.808 -0.006", "N 3.226 -0.028 -0.006", "N -1.638 -2.780 -0.006", "N 1.637 -2.780 -0.006", "N -1.612 -0.931 -2.635", "N -3.226 -0.028 -0.006", "N 0.000 1.861 -2.635", "N -1.589 2.808 -0.006"]}, "run_times": ["r²SCAN relaxation of the perfect crystal, in the DFT code (4 atoms): 10 s on 8 vCPUs (AMD EPYC).", "r²SCAN relaxation of a fault, with single points of it and of the perfect crystal, in the DFT code, 2 runs (22 to 38 atoms): 43 to 101 s each on 16 vCPUs (AMD EPYC).", "a search of a guest's sites and forms on the learned potential PET-MAD (264 atoms): 169 s on 16 vCPUs (Intel Xeon).", "r²SCAN runs of the wide cell without a guest, in the DFT code, 2 runs (264 atoms): 30 to 72 s each on 16 vCPUs (AMD EPYC, Intel Xeon).", "r²SCAN relaxation and single point of a guest at one site, in the DFT code, 12 runs (264 atoms): 205 to 473 s each on 16 vCPUs (AMD EPYC, Intel Xeon).", "HSE06 single points on r²SCAN's structures, in the DFT code (264 atoms): 2,134 s on 32 vCPUs (AMD EPYC 9755).", "PBEsol search for the perfect crystal's volume, in the DFT code (4 atoms): 4 s on 8 vCPUs (AMD EPYC).", "PBEsol single points on r²SCAN's structures, in the DFT code, 3 runs (264 atoms): 146 to 297 s each on 16 vCPUs (AMD EPYC 9755, Intel Xeon, Intel Xeon 6975P-C)."]}